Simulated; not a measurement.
{"material": "amorphous Si₇₃Y₂₇ oxynitride with 12% N", "family": "silicate, aluminate and oxynitride glasses", "design": {"Al": 0, "Mg": 0, "Sr": 0, "La": 0, "Y": 27, "Sc": 0, "Ta": 0, "Ti": 0, "nitrogen": 12}, "nominal_atomic_percent": {"Si": 26.45, "Y": 9.79, "O": 56.11, "N": 7.65}, "method": "One small cell of this glass, which a learned potential quenched from the melt. r²SCAN in the DFT code relaxed the atoms without spin, in a cell whose volume the potential had set, and HSE06 was run on the result. A gap lies between a cell's highest filled and lowest empty levels at Γ, so tail and defect states count. The formation energy is from the elements' crystals and O₂ and N₂ molecules, with no correction. The quench is many orders of magnitude faster than any real melt's, and the glass has no hydrogen or pores, so a deposited film may be denser or lighter. This composition may crystallise, unmix or lose nitrogen when it is really melted.", "check_against_measurements": "None of these values has been checked against measurements.", "atoms_in_the_cell": {"N": 6, "O": 45, "Si": 21, "Y": 8}, "shows_crystalline_order": false, "formation_energy_ev_per_atom": -2.886, "r2scan_gap_ev": 3.994, "hse06_gap_ev": 4.932, "relaxation": {"converged": true, "steps": 10, "energy_change_ev": -0.134, "largest_force_left_ev_per_angstrom": 0.044}, "structure_from_the_learned_potential": {"cubic_cell_side_angstrom": 10.334, "positions_angstrom": {"N": [[0.631, 8.355, 7.606], [9.317, 9.847, 9.452], [6.692, 8.206, 3.483], [1.409, 0.414, 8.743], [3.417, 5.965, 9.829], [0.615, 6.055, 0.443]], "O": [[8.119, 1.804, 0.335], [4.147, 4.511, 5.697], [2.283, 6.562, 5.993], [3.693, 1.728, 9.09], [8.438, 6.684, 9.827], [6.403, 3.553, 1.206], [7.877, 2.57, 5.378], [4.299, 1.839, 5.395], [2.738, 6.974, 1.813], [3.593, 10.316, 7.13], [8.285, 2.656, 2.833], [2.099, 2.156, 6.899], [7.208, 2.73, 7.741], [8.597, 6.573, 1.993], [2.22, 3.446, 4.403], [3.849, 4.388, 1.515], [4.922, 3.307, 3.527], [1.213, 5.596, 8.044], [10.006, 1.323, 4.39], [5.037, 9.455, 0.774], [9.844, 2.69, 7.044], [2.444, 10.276, 4.808], [2.752, 0.291, 1.851], [7.597, 5.725, 7.422], [1.332, 8.597, 0.046], [8.522, 0.426, 7.018], [10.146, 9.041, 4.798], [8.882, 4.279, 0.721], [0.493, 8.01, 2.479], [8.187, 9.757, 1.561], [4.574, 1.872, 1.197], [6.704, 0.208, 8.95], [5.274, 4.301, 8.493], [5.295, 6.477, 1.995], [0.082, 0.885, 1.261], [5.232, 9.71, 5.316], [7.519, 0.361, 4.145], [4.578, 6.464, 7.23], [6.746, 5.656, 4.394], [5.985, 6.775, 9.336], [5.212, 0.268, 3.042], [10.186, 6.153, 5.843], [7.667, 8.319, 7.887], [4.409, 6.836, 4.507], [1.639, 3.719, 9.844]], "Si": [[7.463, 6.841, 8.521], [3.816, 6.164, 5.833], [8.389, 2.085, 6.9], [3.869, 0.249, 5.549], [1.282, 7.444, 1.203], [0.629, 9.271, 9.046], [4.753, 5.796, 8.741], [9.012, 0.378, 0.582], [7.995, 3.097, 1.327], [3.759, 3.199, 4.7], [2.735, 1.099, 7.957], [6.211, 9.742, 4.007], [9.246, 5.875, 0.691], [0.888, 6.857, 6.907], [5.823, 6.759, 3.659], [1.716, 5.295, 9.625], [3.866, 6.002, 1.208], [7.995, 9.846, 8.348], [4.951, 3.294, 1.932], [4.364, 0.232, 1.687], [8.456, 1.661, 4.109]], "Y": [[6.81, 8.188, 1.084], [1.036, 3.914, 6.241], [5.824, 2.148, 9.33], [6.49, 4.382, 6.297], [9.142, 7.347, 4.053], [0.899, 10.095, 3.121], [1.917, 1.76, 0.254], [0.528, 0.086, 6.274]]}}, "structure_relaxed_by_dft": {"cubic_cell_side_angstrom": 10.334, "positions_angstrom": {"N": [[0.654, 8.383, 7.607], [9.306, 9.822, 9.448], [6.656, 8.206, 3.491], [1.392, 0.451, 8.744], [3.429, 5.97, 9.815], [0.631, 6.077, 0.43]], "O": [[8.07, 1.818, 0.326], [4.131, 4.526, 5.687], [2.276, 6.58, 5.987], [3.69, 1.717, 9.16], [8.482, 6.629, 9.771], [6.432, 3.653, 1.235], [7.881, 2.557, 5.379], [4.336, 1.87, 5.454], [2.741, 6.974, 1.808], [3.565, 10.328, 7.146], [8.271, 2.65, 2.827], [2.179, 2.215, 6.96], [7.215, 2.685, 7.743], [8.611, 6.593, 1.961], [2.203, 3.387, 4.425], [3.857, 4.382, 1.495], [4.887, 3.294, 3.527], [1.215, 5.62, 8.032], [9.992, 1.317, 4.353], [5.039, 9.47, 0.811], [9.875, 2.531, 7.022], [2.473, 0.001, 4.816], [2.753, 0.374, 1.803], [7.616, 5.692, 7.376], [1.346, 8.625, 0.059], [8.487, 0.37, 6.993], [10.173, 9.06, 4.779], [8.941, 4.266, 0.735], [0.508, 8.036, 2.481], [8.127, 9.783, 1.543], [4.72, 1.868, 1.208], [6.705, 0.152, 8.959], [5.264, 4.282, 8.448], [5.282, 6.474, 1.995], [0.04, 0.882, 1.251], [5.251, 9.712, 5.387], [7.476, 0.37, 4.132], [4.596, 6.459, 7.209], [6.684, 5.623, 4.393], [6.016, 6.73, 9.318], [5.087, 0.244, 3.133], [10.174, 6.198, 5.84], [7.685, 8.274, 7.867], [4.382, 6.876, 4.499], [1.626, 3.749, 9.803]], "Si": [[7.486, 6.791, 8.492], [3.804, 6.178, 5.825], [8.38, 2.025, 6.886], [3.891, 0.275, 5.578], [1.288, 7.466, 1.2], [0.642, 9.289, 9.053], [4.761, 5.789, 8.718], [8.978, 0.375, 0.566], [7.994, 3.115, 1.322], [3.745, 3.196, 4.72], [2.754, 1.112, 7.997], [6.168, 9.744, 4.031], [9.265, 5.875, 0.678], [0.885, 6.886, 6.901], [5.795, 6.748, 3.668], [1.72, 5.318, 9.605], [3.87, 6.002, 1.196], [7.994, 9.802, 8.333], [4.984, 3.313, 1.936], [4.364, 0.258, 1.701], [8.445, 1.655, 4.098]], "Y": [[6.799, 8.193, 1.085], [1.034, 3.86, 6.281], [5.835, 2.079, 9.344], [6.445, 4.354, 6.323], [9.187, 7.374, 4.05], [0.944, 10.127, 3.128], [1.837, 1.785, 0.245], [0.543, 0.093, 6.283]]}}, "run_times": ["a learned potential's quench at 7 K/ps in LAMMPS, 4 melts to a run, 4 runs (400 atoms): 2,921 to 4,827 s each on 4 vCPUs (AMD EPYC, Intel Xeon).", "a learned potential's quench of 6 small cells in LAMMPS (80 atoms): 271 s on 4 vCPUs (AMD EPYC).", "r²SCAN relaxation, 6 runs (80 atoms): 25 to 80 s each on 16 vCPUs (AMD EPYC).", "r²SCAN single point, 6 runs (80 atoms): 7 to 16 s each on 16 vCPUs (AMD EPYC, Intel Xeon).", "HSE06 single point, 6 runs (80 atoms): 13 to 27 s each on 16 vCPUs (AMD EPYC, Intel Xeon)."]}